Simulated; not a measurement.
{"subject": "Segregation of H to the Σ11 (332)[1-10] symmetric tilt boundary of Cu (fcc)", "series": ["Guests at the Σ11 (332)[1-10] symmetric tilt boundary of Cu (fcc), in which the guest changes", "H at the grain boundaries of Cu (fcc), in which the boundary changes", "H at the Σ11 (332)[1-10] symmetric tilt boundary of fcc metals, in which the host changes"], "method": "Plane-wave PAW r²SCAN, at a cutoff of 510 eV, with no spin–orbit coupling, zero-point energy or entropy. The periodic cell has 248 sites and one guest for every 1.20 nm² of the boundary, 10.1 Å from its images. Its size is fixed, and its second boundary, whose atoms are held, is 12.1 Å away. The learned potential PET-MAD proposed forms at the boundary from 68 starts. r²SCAN relaxed 9 of those forms, mostly the likeliest to be lowest. The perfect crystal, in a cell of 108 sites, was searched likewise. The starts had the guest both on sites and in holes, and an atom that it replaces goes to the perfect crystal. A guest beside a vacancy wasn't tried, and a large one may lie lower there. Relaxations ran to 0.015 eV/Å, looser than the program's default, on 4 k-points with a Gaussian smearing of 0.25 eV. Each energy is a single point on 21 k-points, at a smearing of 0.15 eV, with a search for lower electronic states, extrapolated to no smearing. In those the program solves a few k-points and interpolates to the rest, which isn't its default, and the search's trials take a coarser mesh. The other cells' meshes are about as dense. The other methods are such single points on r²SCAN's lowest structures, scaled to their own volume of Cu: PBEsol (480 eV, lengths × 0.9964) and RPBE (480 eV, lengths × 1.0269). Neighbours are an element's atoms up to 1.25 times as far as its nearest. A segregation energy is a form's energy less that of the guest's lowest form in the perfect crystal, so a negative one means that the boundary binds it. Whether the guest would dissolve or precipitate isn't tested.", "known_errors": "In our tests on 14 cases in metals, twice the area moved the lowest segregation energy by 0.04 eV on average (6% of the mean size, and at most 0.20 eV), and the change in the work of separation by 0.05 eV on average (5% of the mean size, and at most 0.39 eV). Harder searches on other potentials found a form over 0.05 eV lower, in the bulk or at the boundary, in none of 40 random cases, and on the faces in 1 of 40.", "lab_check": "This sort missed its lab check, of segregation energies in metals. Differences between guests' enthalpies in one metal were off by 0.43 eV, or 139% of their measured size. The median of three of our higher-energy boundaries stood for a polycrystal. Ours is the lowest site's energy at 0 K, while a measurement is made hot, and averages over many sites.", "clean_boundary": {"method": "r²SCAN", "crystal": "fcc", "sigma": 11, "disorientation_deg": 50.48, "energy_J_m2": 0.771, "excess_volume_A": 0.24, "work_of_separation_J_m2": 2.65, "roomiest_hole_radius_A": 2.02, "roomiest_hole_radius_in_the_bulk_A": 1.79, "repeat_in_coincidence_cells": 1, "found_by": "A search of 1,352 trials on interatomic potentials, ranked by the learned PET-MAD, varied the grains' slide, the boundary's number of atoms and its repeat, at the crystal's composition. r²SCAN relaxed the lowest candidates, and this is the lowest of those that ended soundly, or the simplest that ties with it."}, "doubts": ["Some of these results are doubtful; see the notes after them."], "in_the_perfect_crystal": [{"form": "interstitial", "r²SCAN": {"nearest_site_of_the_clean_cell_A": 1.79, "guest_to_neighbours_A": {"Cu": [1.83, 1.83, 1.83, 1.83, 1.83, 1.83]}, "guest_Voronoi_volume_A3": 6.1, "largest_move_of_the_host_A": 0.04, "guest_Bader_charge_e": -0.28}}, {"form": "interstitial", "r²SCAN": {"nearest_site_of_the_clean_cell_A": 1.55, "guest_to_neighbours_A": {"Cu": [1.64, 1.64, 1.64, 1.64]}, "guest_Voronoi_volume_A3": 7.0, "largest_move_of_the_host_A": 0.09, "guest_Bader_charge_e": -0.3, "above_the_lowest_eV": 0.21}}], "at_the_boundary": [{"form": "interstitial, on the plane", "such_places_per_nm2": 6.67, "r²SCAN": {"nearest_site_of_the_clean_cell_A": 1.5, "guest_to_neighbours_A": {"Cu": [1.7, 1.71, 1.72, 1.73]}, "guest_Voronoi_volume_A3": 8.4, "largest_move_of_the_host_A": 0.21, "guest_Bader_charge_e": -0.3, "segregation_energy_eV": -0.18}}, {"form": "interstitial, 0.4 Å from the plane", "such_places_per_nm2": 6.67, "r²SCAN": {"nearest_site_of_the_clean_cell_A": 1.68, "guest_to_neighbours_A": {"Cu": [1.71, 1.79, 1.8, 2.11, 2.13]}, "guest_Voronoi_volume_A3": 7.8, "largest_move_of_the_host_A": 0.05, "guest_Bader_charge_e": -0.26, "segregation_energy_eV": -0.17}}, {"form": "interstitial, 1.2 Å from the plane", "such_places_per_nm2": 6.67, "r²SCAN": {"nearest_site_of_the_clean_cell_A": 1.58, "guest_to_neighbours_A": {"Cu": [1.71, 1.71, 1.78, 1.79]}, "guest_Voronoi_volume_A3": 8.1, "largest_move_of_the_host_A": 0.14, "guest_Bader_charge_e": -0.27, "segregation_energy_eV": -0.16}}, {"form": "interstitial, 0.3 Å from the plane", "such_places_per_nm2": 6.67, "r²SCAN": {"nearest_site_of_the_clean_cell_A": 1.72, "guest_to_neighbours_A": {"Cu": [1.76, 1.76, 1.78, 1.78, 1.81]}, "guest_Voronoi_volume_A3": 7.2, "largest_move_of_the_host_A": 0.05, "guest_Bader_charge_e": -0.27, "segregation_energy_eV": -0.14}}, {"form": "interstitial, 2.5 Å from the plane", "such_places_per_nm2": 6.67, "r²SCAN": {"nearest_site_of_the_clean_cell_A": 1.76, "guest_to_neighbours_A": {"Cu": [1.8, 1.8, 1.8, 1.81, 1.9, 2.03]}, "guest_Voronoi_volume_A3": 6.4, "largest_move_of_the_host_A": 0.16, "guest_Bader_charge_e": -0.29, "segregation_energy_eV": -0.1}}, {"form": "interstitial, 2.5 Å from the plane", "such_places_per_nm2": 6.67, "r²SCAN": {"nearest_site_of_the_clean_cell_A": 1.67, "guest_to_neighbours_A": {"Cu": [1.73, 1.75, 1.75, 1.79]}, "guest_Voronoi_volume_A3": 6.8, "largest_move_of_the_host_A": 0.11, "guest_Bader_charge_e": -0.28, "segregation_energy_eV": -0.05}}], "lowest_form": {"segregation_energy_eV": {"r²SCAN": -0.18, "RPBE": -0.13}, "agreement": "The methods agree on the sign. In r²SCAN and RPBE the boundary binds the guest. They span 0.05 eV, or 28% of the largest."}, "cohesion": {"method": "The cell is parted at the weakest cut that was found for the clean boundary (others may be as weak) by 13 Å of vacuum, with a dipole correction, and relaxed. The change in the work of separation is the guest's energy on the faces less that in its lowest form at the boundary (Rice and Wang's measure), so a positive one strengthens it and a negative one embrittles it. This is ideal brittle parting, with no plasticity, and it matters only as far as the guest gathers there. r²SCAN relaxed 4 of the potential's forms on the faces.", "lab_check": "This sort passed its lab check, of the sign of a guest's effect on cohesion in metals. Most of those measurements are loose, and the size of the change is unchecked.", "with_the_guest_in_its_lowest_form_on_or_just_under_either_face": {"form": "added, 0.9 Å beyond the outermost plane of a face", "r²SCAN": {"guest_to_neighbours_A": {"Cu": [1.72, 1.72, 1.78]}, "largest_move_of_the_host_A": 0.09, "guest_Bader_charge_e": -0.32, "change_in_work_function_eV": 0.04, "segregation_energy_eV": -0.82}, "change_in_work_of_separation_eV_per_guest": {"r²SCAN": -0.64, "RPBE": -0.56}, "at_this_coverage": {"r²SCAN": {"J_m2": -0.09, "percent_of_the_clean_work": -3.2}}, "agreement": "The methods agree on the sign. In r²SCAN and RPBE it lowers the work of separation of the boundary. They span 0.08 eV, or 12% of the largest."}, "with_the_guest_left_where_that_cut_finds_it": {"form": "added, 0.6 Å beyond the outermost plane of a face", "r²SCAN": {"guest_to_neighbours_A": {"Cu": [1.73, 1.73, 1.73]}, "largest_move_of_the_host_A": 0.07, "guest_Bader_charge_e": -0.3, "change_in_work_function_eV": 0.0, "segregation_energy_eV": -0.73}, "change_in_work_of_separation_eV_per_guest": {"r²SCAN": -0.55, "RPBE": -0.48}, "at_this_coverage": {"r²SCAN": {"J_m2": -0.07, "percent_of_the_clean_work": -2.8}}, "agreement": "The methods agree on the sign. In r²SCAN and RPBE it lowers the work of this parting, which isn't the easiest. They span 0.07 eV, or 13% of the largest."}}, "structure": {"about": "The lowest form at the boundary, relaxed in r²SCAN, in Å, from the guest outwards. The boundary is normal to z.", "cell": [[10.113, 0.0, 0.0], [5.057, 11.859, 0.0], [0.0, 0.0, 24.108]], "atoms": "H 0.00 0.00 0.00; Cu 0.00 -1.21 1.19; Cu 0.00 0.34 -1.68; Cu -1.28 0.95 0.65; Cu 1.29 0.95 0.65; Cu 0.00 -2.81 -0.56; Cu -2.54 0.30 -1.55; Cu 2.54 0.30 -1.55; Cu -2.55 -1.16 1.13; Cu 2.55 -1.16 1.13; Cu -1.27 2.54 -1.42; Cu 1.27 2.54 -1.42; Cu -1.27 -1.74 -2.34; Cu 1.27 -1.74 -2.34; Cu 0.00 3.13 0.60; Cu -1.27 -0.17 3.04; Cu 1.27 -0.17 3.04; Cu 0.00 1.97 2.72; Cu -2.52 -2.79 -0.56; Cu 2.52 -2.79 -0.56; Cu -1.27 -3.44 1.45; Cu 1.27 -3.44 1.45; Cu -3.79 0.95 0.65; Cu 3.80 0.95 0.65; Cu -2.52 3.12 0.60; Cu 2.53 3.12 0.60; Cu -1.27 1.38 -3.61; Cu 1.28 1.38 -3.61; Cu 0.00 -2.39 3.36; Cu -2.52 1.96 2.71; Cu 2.53 1.96 2.71; Cu 0.00 -0.69 -4.16; Cu 0.00 -3.94 -2.68; Cu -3.79 2.52 -1.41; Cu 3.80 2.52 -1.41; Cu -3.79 -1.73 -2.33; Cu 3.79 -1.73 -2.33; Cu -2.53 -2.37 3.34; Cu 2.53 -2.37 3.34; Cu -3.79 -0.17 3.02; Cu 3.80 -0.16 3.02; Cu 0.00 3.59 -3.29; Cu -2.53 -0.70 -4.15; Cu 2.53 -0.70 -4.16; Cu 0.00 4.81 -1.05; Cu -1.26 4.19 2.38; Cu 1.27 4.19 2.38; Cu 0.00 0.88 4.95; Cu -1.26 -4.96 -0.62; Cu 1.27 -4.96 -0.62; Cu 5.06 0.28 -1.51; Cu -5.05 -1.14 1.10; Cu -3.79 -3.44 1.44; Cu -2.53 -3.94 -2.67; Cu 2.53 -3.94 -2.67; Cu -3.80 1.37 -3.59; Cu 3.80 1.37 -3.59; Cu -2.53 3.59 -3.29; Cu 2.54 3.59 -3.29; Cu -2.53 4.81 -1.04; Cu 2.53 4.81 -1.04; Cu -1.26 -2.85 -4.60; Cu 1.27 -2.85 -4.59; Cu -1.26 -1.31 5.25; Cu 1.27 -1.31 5.25; Cu -2.53 0.88 4.95; Cu 2.53 0.88 4.95; Cu -1.26 3.05 4.63; Cu 1.27 3.05 4.63; Cu -5.06 -2.79 -0.56; Cu 0.00 -5.68 1.52; Cu 5.06 3.13 0.60; Cu -1.26 -4.61 3.61; Cu 1.27 -4.61 3.61; Cu 0.00 2.46 -5.53; Cu 5.06 1.97 2.71; Cu 3.79 4.19 2.37; Cu -1.26 0.34 -6.01; Cu 1.27 0.34 -6.01; Cu -3.79 -4.96 -0.62; Cu -2.53 -5.68 1.52; Cu 2.53 -5.68 1.53; Cu -5.06 -2.37 3.33; Cu -2.53 2.46 -5.52; Cu 2.53 2.46 -5.52; Cu 0.00 -3.51 5.56; Cu -5.05 -0.70 -4.15; Cu -3.79 -1.31 5.24; Cu 3.79 -1.31 5.24; Cu -3.79 -2.85 -4.59; Cu 3.80 -2.85 -4.59; Cu -1.26 5.78 -2.96; Cu 1.27 5.78 -2.96; Cu 0.00 5.20 4.20; Cu 3.79 3.05 4.63; Cu 0.00 -1.77 -6.51; Cu -5.06 -3.94 -2.67; Cu -3.79 -4.60 3.61; Cu 5.06 3.59 -3.29; Cu 0.00 -5.03 -4.90; Cu -2.52 -3.50 5.55; Cu 2.53 -3.50 5.55; Cu 5.06 4.80 -1.05; Cu -1.26 4.65 -5.20; Cu 1.27 4.65 -5.20; Cu -3.79 0.34 -6.00; Cu 3.80 0.34 -6.00; Cu 5.06 0.88 4.94; Cu -2.52 5.20 4.20; Cu 2.53 5.20 4.20; Cu 0.00 -0.23 7.16; Cu -2.53 -1.77 -6.51; Cu 2.53 -1.77 -6.51; Cu -1.26 1.95 6.87; Cu 1.27 1.95 6.87; Cu -6.32 -3.44 1.44; Cu -2.52 -5.03 -4.90; Cu 2.53 -5.03 -4.90; Cu 3.80 5.78 -2.96; Cu -2.53 -0.23 7.16; Cu 2.53 -0.23 7.16; Cu 0.00 4.14 6.55; Cu -5.05 -5.68 1.52; Cu 5.06 2.46 -5.52; Cu 3.80 4.65 -5.20; Cu 6.32 4.19 2.37; Cu -1.26 -2.41 7.47; Cu 1.27 -2.41 7.47; Cu 0.00 1.37 -7.85; Cu -1.26 -3.97 -6.82; Cu 1.27 -3.97 -6.82; Cu -6.32 -4.96 -0.62; Cu -3.79 1.95 6.86; Cu 3.80 1.95 6.86; Cu -2.53 4.14 6.55; Cu 2.53 4.14 6.55; Cu -5.05 -3.50 5.55; Cu -1.26 3.54 -7.43; Cu 1.27 3.54 -7.43; Cu -1.26 -5.62 6.05; Cu 1.27 -5.62 6.05; Cu -2.53 1.38 -7.85; Cu 2.53 1.37 -7.85; Cu 5.06 5.20 4.20; Cu 6.33 3.05 4.63; Cu -5.05 -1.77 -6.51; Cu -1.26 -0.68 -8.46; Cu 1.27 -0.68 -8.46; Cu -6.32 -4.60 3.61; Cu -5.05 -5.03 -4.90; Cu -3.79 -2.41 7.46; Cu 3.79 -2.41 7.46; Cu -3.79 -3.96 -6.82; Cu -5.06 -0.23 7.16; Cu 3.79 3.53 -7.43; Cu 6.32 5.78 -2.96; Cu -3.79 -5.61 6.04; Cu 0.00 -4.57 7.89; Cu 0.00 5.71 -7.12; Cu 0.00 -2.91 -8.73; Cu -1.26 0.81 9.09; Cu 1.27 0.81 9.09; Cu 5.06 4.13 6.55; Cu 0.00 3.01 8.78; Cu -3.79 -0.68 -8.45; Cu 3.80 -0.68 -8.45; Cu 6.32 4.65 -5.20; Cu 5.06 1.38 -7.85; Cu -2.53 -4.57 7.89; Cu 2.53 -4.57 7.89; Cu -2.53 5.71 -7.12; Cu 2.53 5.71 -7.12; Cu 0.00 -1.33 9.38; Cu -2.53 -2.91 -8.74; Cu 2.53 -2.91 -8.74; Cu -2.52 3.01 8.78; Cu 2.53 3.01 8.78; Cu -2.53 -1.33 9.38; Cu 2.53 -1.33 9.38; Cu -3.79 0.81 9.09; Cu 3.80 0.81 9.09; Cu -1.26 2.38 -9.67; Cu 1.27 2.38 -9.67; Cu 1.27 5.24 8.49; Cu -1.26 5.24 8.49; Cu -6.32 -3.96 -6.82; Cu 6.32 3.54 -7.43; Cu -6.32 -5.61 6.05; Cu 0.00 4.61 -9.34; Cu -1.26 -3.55 9.71; Cu 1.27 -3.55 9.71; Cu -5.05 -4.57 7.89; Cu 5.06 5.71 -7.12; Cu -1.26 -5.11 -9.05; Cu 1.27 -5.11 -9.05; Cu -5.05 -2.91 -8.74; Cu 0.00 0.40 -10.54; Cu 5.06 3.01 8.78; Cu -3.79 2.38 -9.67; Cu 3.80 2.38 -9.67; Cu 3.79 5.24 8.49; Cu -2.53 4.61 -9.34; Cu 2.53 4.61 -9.34; Cu -5.05 -1.33 9.38; Cu -2.53 0.40 -10.54; Cu 2.53 0.40 -10.54; Cu -1.26 -1.85 -10.62; Cu 1.27 -1.85 -10.62; Cu -3.79 -3.55 9.71; Cu -3.79 -5.11 -9.05; Cu 0.00 1.78 11.00; Cu -3.79 -1.85 -10.62; Cu 3.80 -1.85 -10.62; Cu -2.53 1.78 11.00; Cu 2.53 1.78 11.00; Cu -1.26 4.08 10.66; Cu 1.27 4.08 10.66; Cu -1.26 -0.32 11.43; Cu 1.27 -0.32 11.43; Cu 5.06 4.61 -9.34; Cu 5.06 0.40 -10.54; Cu 0.00 -4.15 -10.96; Cu 0.00 -2.49 11.48; Cu 6.32 5.24 8.49; Cu 0.00 -5.53 10.57; Cu 0.00 3.44 -11.44; Cu -2.53 -4.15 -10.96; Cu 2.53 -4.15 -10.96; Cu -2.53 -2.49 11.48; Cu 2.53 -2.49 11.48; Cu 3.80 4.08 10.66; Cu -3.79 -0.32 11.43; Cu 3.80 -0.32 11.43; Cu -6.32 -3.55 9.71; Cu -6.32 -5.11 -9.05; Cu -2.53 -5.53 10.57; Cu 2.53 -5.53 10.57; Cu -2.53 3.44 -11.44; Cu 2.53 3.44 -11.44; Cu 5.06 1.78 11.00; Cu -1.26 5.61 -11.39; Cu 1.27 5.61 -11.39; Cu -5.05 -4.15 -10.96; Cu -5.05 -2.49 11.48; Cu -5.05 -5.53 10.57; Cu 5.06 3.44 -11.44; Cu 6.32 4.08 10.66; Cu 3.80 5.61 -11.39; Cu 6.32 5.61 -11.39"}, "notes_on_the_results": {"doubts": ["In PBEsol, at the boundary, there's no value. Another form or spin state lies over 0.05 eV below r²SCAN's lowest there, in that method."]}, "run_times": ["relaxations with the learned potential PET-MAD, which propose the guest's sites, 4 runs (108 to 248 atoms): 102 to 528 s each on 16 vCPUs (AMD EPYC).", "r²SCAN relaxation, 4 runs (108 to 109 atoms): 88 to 108 s each on 8 vCPUs (AMD EPYC).", "r²SCAN single point, with a search for lower electronic states, in the DFT code (108 atoms): 36 s on one H200.", "r²SCAN single point, with a search for lower electronic states, in the DFT code, 2 runs (109 atoms): 390 to 593 s each on 16 vCPUs (AMD EPYC, Intel Xeon).", "PBEsol stresses of the perfect crystal, for its lattice, in the DFT code (1 atoms): 4 s on 16 vCPUs (AMD EPYC).", "PBEsol single point, with a search for lower electronic states, in the DFT code, 2 runs (108 to 109 atoms): 22 s each on one H200.", "RPBE stresses of the perfect crystal, for its lattice, in the DFT code (1 atoms): 5 s on 16 vCPUs (AMD EPYC).", "RPBE single point, with a search for lower electronic states, in the DFT code (109 atoms): 28 s on one H200.", "RPBE single point, with a search for lower electronic states, in the DFT code, 6 runs (108 to 249 atoms): 30 to 78 s each on one H100.", "r²SCAN relaxation, 10 runs (248 to 249 atoms): 202 to 1,066 s each on 32 vCPUs (AMD EPYC, AMD EPYC 9755, Intel Xeon).", "r²SCAN relaxation, 7 runs (248 to 249 atoms): 20 to 31 s each on one H100.", "r²SCAN single point, with a search for lower electronic states, in the DFT code (248 atoms): 1,528 s on 32 vCPUs (Intel Xeon).", "r²SCAN single point, with a search for lower electronic states, in the DFT code, 10 runs (248 to 249 atoms): 79 to 134 s each on one H100.", "PBEsol single point, with a search for lower electronic states, in the DFT code, 5 runs (248 to 249 atoms): 48 to 81 s each on one H100."]}